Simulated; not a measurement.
{"material": "R-3m MgCN₂(01-12) on C2/c BiVO₄(110)", "family": "junctions of semiconductors and insulators", "design": {"substrate": "BiVO4", "film": "MgCN2", "fit": 1}, "method": "One abrupt interface between two stoichiometric slabs in vacuum, at 0 K, with the film strained to the substrate. Indices are on the axes of each space group's standard setting. Each crystal was relaxed beforehand in r²SCAN+rVV10 in VASP. The learned potential PET-MAD ranked its faces and endings, and with D3 chose the arrangement, and but for magnetic metals and some other magnets set the film's thinning and inner displacements and each slab's far face, which DFT holds as they are. r²SCAN+rVV10 in our DFT code (PAW, 480 eV, dipole correction) relaxed up to 6 Å on each side of the interface, and the same atoms of each slab alone, for up to three pairs of endings. The values are those of the pair with the highest work of separation less the cost of its two cuts, which is the potential's less what the bare slabs gain in DFT. Band edges are those of the unstrained bulk crystals in HSE06, plus any spin–orbit shift from r²SCAN in VASP, lined up by the atoms' potentials in each slab's middle, and followed to the interface along any field there.", "check_against_measurements": {"summary": "The valence offsets were compared with published measurements on 103 pairs, whatever face was measured, and the conduction offsets on 40, many of them derived from measured gaps. They were 0.91 and 0.93 eV off (root mean square). Half of the valence offsets were within 0.38 eV, but 19 missed by over 1 eV, and the worst by 3.9 eV. Sorted afterwards, those with a face that is said to be made neutral by a partly filled plane, or with a warning of a field, did no better than predicting no change, and those with a gap of over 6 eV were about 1.2 eV off. The work and the dipole are unchecked. About a fifth of the library was added after this comparison: most of its magnets, ordered alloys and semimetals, every crystal of over 24 atoms, and those with Pr, Nd or a noble gas.", "properties": {"valence offset": {"bar": "missed, with a mean error in a change of 0.92 eV, against a bar of 0.35 and 1.76 for predicting no change", "least_change_taken_as_resolved": "0.95 eV"}, "conduction offset": {"bar": "missed, with a mean error in a change of 0.70 eV, against a bar of 0.35 and 1.42 for predicting no change", "least_change_taken_as_resolved": "0.95 eV"}}}, "warnings": ["Nothing tests how far the two crystals would react in time, or whether this interface could be grown. Other faces, endings or oxygen contents can give very different values."], "caution": "Some of these results are doubtful; see the notes after them.", "substrate": {"formula": "BiVO4", "space_group": "C2/c", "lattice_lengths_A": [7.231, 11.564, 5.11], "face": "(110)", "cells_in_the_ending": 1, "outer_planes_before_relaxing": "BiO, O at 0.4 Å, O at 0.8 Å, VO at 1.3 Å", "on_the_relaxed_bare_face": "each element's outermost atom lies at a depth of 0.0 Å for O, 0.2 Å for Bi and 1.1 Å for V", "hse06_gap_eV": 3.14, "r2scan_rvv10_gap_without_spin_orbit_coupling_eV": 2.34, "spin_orbit_coupling_included": true, "bare_ionisation_energy_eV": 6.62, "bare_electron_affinity_eV": 3.48}, "film": {"formula": "MgCN2", "space_group": "R-3m", "lattice_lengths_A": [3.243, 3.243, 14.116], "face": "(01-12)", "cells_in_the_ending": 1, "outer_planes_before_relaxing": "N, MgC at 0.5 Å, N at 0.9 Å, N at 2.6 Å", "on_the_relaxed_bare_face": "each element's outermost atom lies at a depth of 0.0 Å for N, 0.3 Å for C and 0.5 Å for Mg", "note": "The lattice lengths are the unstrained crystal's, and the bare levels the strained film's.", "hse06_gap_eV": 5.03, "r2scan_rvv10_gap_without_spin_orbit_coupling_eV": 4.21, "spin_orbit_coupling_included": false, "bare_ionisation_energy_eV": 6.17, "bare_electron_affinity_eV": 1.15}, "fit": "4 cells of MgCN₂(01-12) on 2 of BiVO₄(110), with [01-1-1] along [001], in 64.6 Å² and 208 atoms; the film is strained by +0.9% and −2.5% in the plane and +0.9% along its normal", "values": {"valence_offset_eV": 0.86, "conduction_offset_eV": 2.74, "work_of_separation_J_per_m2": 0.44, "shortest_distance_across_A": 2.2, "interface_dipole_eV": 0.41, "alignment": "staggered (type II), with the lower conduction edge in BiVO₄ and the higher valence edge in MgCN₂"}, "standard_errors": {}, "definitions": {"valence_offset_eV": "The film's valence edge less the substrate's.", "conduction_offset_eV": "The film's conduction edge less the substrate's.", "work_of_separation_J_per_m2": "The energy to part the interface into two relaxed slabs, with the film still strained.", "shortest_distance_across_A": "The shortest distance between an atom of the substrate and one of the film.", "interface_dipole_eV": "How far joining raises the film's levels against the substrate's, from where a common vacuum level puts them."}, "search": ["the learned potential PET-MAD, with D3's dispersion, relaxed 32 placings, and has a work of separation of 0.50 J/m² for this one", "BiVO₄ ends, before relaxing and in one cell of its face, in BiO, O at 0.4 Å, O at 0.8 Å, VO at 1.3 Å", "MgCN₂ ends, before relaxing and in one cell of its face, in N, MgC at 0.5 Å, N at 0.9 Å, N at 2.6 Å"], "other_endings": [], "bonding": "shortest distance across 2.20 Å (Mg–O, the film's atom first); contacts within 1.17 times their covalent radii and 0.7 Å of both atoms' shortest: Mg–O 3.1 per nm² at 2.20–2.26 Å, Mg–Bi 1.5 per nm² at 3.25 Å", "structure": {"cell_A": [[5.11, 0.0, 0.0], [0.002, 12.646, 0.0], [0.0, 0.0, 50.4]], "symbols": "Bi O O O V O O V O O O Bi Bi O O O V O O V O O O Bi Bi O O O V O O V O O O Bi Bi O O O V O O V O O O Bi Bi O O O V O O V O O O Bi Bi O O O V O O V O O O Bi Bi O O O V O O V O O O Bi Bi O O O V O O V O O O Bi N Mg C N N Mg C N N Mg C N N Mg C N N Mg C N N Mg C N N Mg C N N Mg C N N Mg C N N Mg C N N Mg C N N Mg C N N Mg C N N Mg C N N Mg C N N Mg C N N Mg C N N Mg C N N Mg C N N Mg C N N Mg C N N Mg C N N Mg C N N Mg C N N Mg C N N Mg C N N Mg C N N Mg C N", "substrate_atoms": 96, "positions_from_the_learned_potential_A": [[1.32, 2.12, 7.33], [3.0, 4.0, 7.1], [4.47, 6.29, 7.51], [4.57, 1.02, 7.98], [3.95, 4.81, 8.18], [0.27, 3.78, 8.47], [2.41, 2.22, 9.18], [3.82, 1.17, 9.48], [3.13, 5.04, 9.71], [0.59, 6.09, 10.24], [5.01, 1.76, 10.51], [1.33, 3.89, 10.57], [1.3, 0.15, 11.82], [2.59, 2.23, 11.94], [4.55, 4.17, 12.16], [1.99, 5.14, 12.6], [3.84, 2.81, 12.95], [0.0, 1.68, 13.24], [2.56, 0.28, 13.84], [1.28, 5.47, 14.13], [3.12, 3.14, 14.49], [0.57, 4.12, 14.92], [2.56, 6.02, 15.16], [1.28, 1.78, 15.29], [3.84, 4.43, 16.47], [2.56, 0.2, 16.6], [4.55, 2.1, 16.84], [1.99, 3.07, 17.28], [3.83, 0.74, 17.63], [2.56, 5.93, 17.92], [0.0, 4.53, 18.52], [1.28, 3.4, 18.81], [3.12, 1.07, 19.17], [0.61, 2.04, 19.61], [2.53, 3.99, 19.83], [3.81, 6.0, 19.92], [3.79, 2.32, 21.3], [0.05, 4.38, 21.31], [4.53, 0.12, 21.47], [2.02, 1.31, 22.53], [1.28, 5.06, 22.28], [2.66, 4.01, 22.58], [4.69, 2.25, 23.4], [1.12, 1.57, 23.94], [0.59, 5.32, 23.78], [3.22, 6.3, 24.27], [1.7, 2.8, 24.99], [3.73, 4.19, 24.47], [3.88, 8.45, 7.33], [0.44, 10.32, 7.1], [1.91, 12.61, 7.51], [2.01, 7.34, 7.98], [1.39, 11.14, 8.18], [2.83, 10.1, 8.47], [4.96, 8.54, 9.18], [1.26, 7.49, 9.48], [0.58, 11.36, 9.71], [3.15, 12.42, 10.24], [2.45, 8.08, 10.51], [3.88, 10.21, 10.57], [3.86, 6.47, 11.82], [0.03, 8.55, 11.94], [1.99, 10.49, 12.16], [4.55, 11.47, 12.6], [1.28, 9.13, 12.95], [2.56, 8.0, 13.24], [0.0, 6.6, 13.84], [3.84, 11.8, 14.13], [0.57, 9.46, 14.49], [3.12, 10.44, 14.92], [0.0, 12.34, 15.16], [3.84, 8.1, 15.29], [1.28, 10.76, 16.47], [0.0, 6.52, 16.6], [1.99, 8.42, 16.84], [4.55, 9.4, 17.28], [1.28, 7.06, 17.63], [0.0, 12.26, 17.92], [2.56, 10.86, 18.52], [3.84, 9.73, 18.81], [0.57, 7.39, 19.17], [3.16, 8.35, 19.56], [0.0, 10.31, 19.82], [1.25, 12.32, 19.86], [1.28, 8.62, 21.17], [2.69, 10.75, 21.2], [1.97, 6.42, 21.45], [4.59, 7.49, 22.03], [3.91, 11.35, 22.2], [0.24, 10.38, 22.52], [2.43, 8.8, 23.26], [3.83, 7.74, 23.59], [3.21, 11.57, 23.72], [0.93, 0.12, 24.88], [4.85, 8.52, 24.63], [1.42, 10.47, 24.38], [3.83, 4.47, 43.3], [0.04, 2.88, 42.87], [2.66, 4.46, 42.99], [1.47, 4.46, 42.63], [4.94, 2.88, 40.74], [1.24, 4.46, 40.37], [3.79, 6.05, 40.32], [2.64, 6.05, 39.91], [0.85, 4.42, 38.21], [2.3, 6.1, 37.72], [4.85, 4.52, 37.72], [3.74, 4.62, 37.23], [1.9, 2.84, 35.58], [3.35, 4.52, 35.09], [0.79, 2.94, 35.09], [4.78, 6.2, 34.6], [2.95, 4.42, 32.95], [4.39, 6.1, 32.46], [1.84, 4.52, 32.46], [0.72, 4.62, 31.96], [4.08, 2.98, 30.27], [0.39, 4.55, 29.84], [2.9, 6.15, 29.88], [1.76, 6.17, 29.46], [0.15, 4.58, 27.58], [1.52, 6.21, 27.32], [4.07, 4.62, 27.31], [2.91, 4.64, 26.96], [3.82, 1.31, 43.3], [0.04, 12.37, 42.87], [2.66, 1.3, 42.99], [1.47, 1.3, 42.63], [4.94, 12.37, 40.74], [1.24, 1.3, 40.37], [3.79, 2.89, 40.32], [2.64, 2.89, 39.91], [0.85, 1.26, 38.21], [2.3, 2.94, 37.72], [4.85, 1.35, 37.72], [3.74, 1.45, 37.23], [1.9, 12.32, 35.58], [3.34, 1.36, 35.09], [0.79, 12.42, 35.09], [4.78, 3.04, 34.6], [2.95, 1.26, 32.95], [4.39, 2.94, 32.46], [1.83, 1.35, 32.46], [0.72, 1.45, 31.96], [4.02, 12.47, 30.25], [0.38, 1.41, 29.77], [2.94, 2.99, 29.85], [1.8, 3.01, 29.42], [0.17, 1.46, 27.61], [1.58, 2.94, 27.16], [4.09, 1.39, 27.28], [2.93, 1.34, 27.01], [3.83, 10.79, 43.3], [0.04, 9.21, 42.87], [2.66, 10.79, 42.99], [1.47, 10.79, 42.63], [4.94, 9.2, 40.74], [1.24, 10.79, 40.37], [3.79, 12.37, 40.32], [2.65, 12.38, 39.91], [0.85, 10.74, 38.21], [2.3, 12.42, 37.72], [4.85, 10.84, 37.72], [3.74, 10.94, 37.23], [1.9, 9.16, 35.58], [3.35, 10.84, 35.09], [0.79, 9.26, 35.09], [4.79, 12.52, 34.6], [2.95, 10.74, 32.95], [4.39, 12.42, 32.46], [1.84, 10.84, 32.46], [0.72, 10.94, 31.96], [4.01, 9.3, 30.28], [0.31, 10.93, 29.81], [2.88, 12.45, 29.8], [1.74, 12.42, 29.37], [5.09, 10.86, 27.4], [1.44, 12.54, 27.05], [3.91, 10.85, 27.04], [2.73, 10.84, 26.74], [3.83, 7.63, 43.3], [0.04, 6.04, 42.87], [2.66, 7.63, 42.99], [1.47, 7.63, 42.63], [4.94, 6.04, 40.74], [1.24, 7.63, 40.37], [3.79, 9.21, 40.32], [2.65, 9.21, 39.91], [0.85, 7.58, 38.21], [2.3, 9.26, 37.72], [4.85, 7.68, 37.72], [3.74, 7.78, 37.23], [1.9, 6.0, 35.58], [3.35, 7.68, 35.09], [0.79, 6.1, 35.09], [4.79, 9.36, 34.6], [2.95, 7.58, 32.95], [4.39, 9.26, 32.46], [1.84, 7.68, 32.46], [0.72, 7.78, 31.96], [4.05, 6.12, 30.29], [0.32, 7.72, 29.84], [2.86, 9.33, 29.87], [1.71, 9.35, 29.48], [0.05, 7.7, 27.65], [1.43, 9.28, 27.41], [3.98, 7.75, 27.28], [2.82, 7.8, 26.98]], "relaxed_positions_A": [[1.32, 2.12, 7.33], [3.0, 4.0, 7.1], [4.47, 6.29, 7.51], [4.57, 1.02, 7.98], [3.95, 4.81, 8.18], [0.27, 3.78, 8.47], [2.41, 2.22, 9.18], [3.82, 1.17, 9.48], [3.13, 5.04, 9.71], [0.59, 6.09, 10.24], [5.01, 1.76, 10.51], [1.33, 3.89, 10.57], [1.3, 0.15, 11.82], [2.59, 2.23, 11.94], [4.55, 4.17, 12.16], [1.99, 5.14, 12.6], [3.84, 2.81, 12.95], [0.0, 1.68, 13.24], [2.56, 0.28, 13.84], [1.28, 5.47, 14.13], [3.12, 3.14, 14.49], [0.57, 4.12, 14.92], [2.56, 6.02, 15.16], [1.28, 1.78, 15.29], [3.84, 4.43, 16.47], [2.56, 0.2, 16.6], [4.55, 2.1, 16.84], [1.99, 3.07, 17.28], [3.83, 0.74, 17.63], [2.56, 5.93, 17.92], [0.0, 4.53, 18.52], [1.28, 3.4, 18.81], [3.12, 1.07, 19.17], [0.61, 2.03, 19.6], [2.52, 3.99, 19.84], [3.82, 6.01, 19.94], [3.77, 2.32, 21.3], [0.05, 4.38, 21.33], [4.54, 0.12, 21.47], [2.02, 1.29, 22.5], [1.29, 5.06, 22.29], [2.68, 4.0, 22.6], [4.68, 2.22, 23.4], [1.11, 1.55, 23.92], [0.6, 5.32, 23.78], [3.22, 6.26, 24.23], [1.71, 2.77, 24.96], [3.76, 4.17, 24.48], [3.88, 8.45, 7.33], [0.44, 10.32, 7.1], [1.91, 12.61, 7.51], [2.01, 7.34, 7.98], [1.39, 11.14, 8.18], [2.83, 10.1, 8.47], [4.96, 8.54, 9.18], [1.26, 7.49, 9.48], [0.58, 11.36, 9.71], [3.15, 12.42, 10.24], [2.45, 8.08, 10.51], [3.88, 10.21, 10.57], [3.86, 6.47, 11.82], [0.03, 8.55, 11.94], [1.99, 10.49, 12.16], [4.55, 11.47, 12.6], [1.28, 9.13, 12.95], [2.56, 8.0, 13.24], [0.0, 6.6, 13.84], [3.84, 11.8, 14.13], [0.57, 9.46, 14.49], [3.12, 10.44, 14.92], [0.0, 12.34, 15.16], [3.84, 8.1, 15.29], [1.28, 10.76, 16.47], [0.0, 6.52, 16.6], [1.99, 8.42, 16.84], [4.55, 9.4, 17.28], [1.28, 7.06, 17.63], [0.0, 12.26, 17.92], [2.56, 10.86, 18.52], [3.84, 9.73, 18.81], [0.57, 7.39, 19.17], [3.16, 8.35, 19.55], [0.0, 10.31, 19.82], [1.25, 12.33, 19.87], [1.28, 8.62, 21.17], [2.69, 10.75, 21.2], [1.98, 6.42, 21.45], [4.58, 7.49, 22.01], [3.91, 11.35, 22.21], [0.25, 10.39, 22.52], [2.44, 8.79, 23.26], [3.82, 7.72, 23.57], [3.21, 11.57, 23.72], [0.93, 0.1, 24.86], [4.87, 8.49, 24.58], [1.41, 10.46, 24.39], [3.8, 4.47, 43.3], [0.02, 2.88, 42.87], [2.64, 4.46, 42.99], [1.45, 4.46, 42.63], [4.92, 2.88, 40.74], [1.22, 4.46, 40.38], [3.77, 6.05, 40.32], [2.62, 6.05, 39.91], [0.83, 4.42, 38.21], [2.28, 6.1, 37.72], [4.83, 4.51, 37.72], [3.72, 4.61, 37.23], [1.88, 2.84, 35.58], [3.32, 4.52, 35.09], [0.77, 2.93, 35.09], [4.76, 6.2, 34.6], [2.93, 4.42, 32.95], [4.37, 6.1, 32.46], [1.81, 4.51, 32.46], [0.7, 4.61, 31.97], [4.08, 2.99, 30.26], [0.38, 4.55, 29.83], [2.9, 6.15, 29.87], [1.75, 6.17, 29.46], [0.16, 4.59, 27.54], [1.53, 6.21, 27.32], [4.08, 4.63, 27.29], [2.91, 4.63, 26.94], [3.8, 1.3, 43.3], [0.02, 12.37, 42.87], [2.64, 1.3, 42.99], [1.45, 1.3, 42.63], [4.92, 12.36, 40.74], [1.22, 1.3, 40.38], [3.77, 2.88, 40.32], [2.62, 2.89, 39.91], [0.83, 1.25, 38.21], [2.28, 2.94, 37.72], [4.83, 1.35, 37.72], [3.72, 1.45, 37.23], [1.88, 12.32, 35.58], [3.32, 1.36, 35.09], [0.77, 12.42, 35.09], [4.76, 3.03, 34.6], [2.93, 1.25, 32.95], [4.37, 2.94, 32.46], [1.81, 1.35, 32.46], [0.7, 1.45, 31.97], [4.02, 12.47, 30.23], [0.37, 1.41, 29.77], [2.93, 2.99, 29.83], [1.79, 3.01, 29.4], [0.17, 1.46, 27.59], [1.59, 2.94, 27.14], [4.09, 1.4, 27.26], [2.93, 1.34, 26.96], [3.81, 10.79, 43.3], [0.02, 9.21, 42.87], [2.64, 10.79, 42.99], [1.45, 10.79, 42.63], [4.92, 9.2, 40.74], [1.22, 10.79, 40.38], [3.77, 12.37, 40.32], [2.63, 12.38, 39.91], [0.83, 10.74, 38.21], [2.28, 12.42, 37.72], [4.83, 10.84, 37.72], [3.72, 10.94, 37.23], [1.88, 9.16, 35.58], [3.33, 10.84, 35.09], [0.77, 9.26, 35.09], [4.77, 12.52, 34.6], [2.93, 10.74, 32.95], [4.37, 12.42, 32.46], [1.82, 10.84, 32.46], [0.7, 10.94, 31.97], [4.02, 9.31, 30.26], [0.31, 10.93, 29.82], [2.87, 12.45, 29.79], [1.74, 12.43, 29.35], [5.12, 10.86, 27.38], [1.45, 12.54, 27.05], [3.94, 10.85, 27.04], [2.75, 10.84, 26.74], [3.81, 7.63, 43.3], [0.02, 6.04, 42.87], [2.64, 7.62, 42.99], [1.45, 7.63, 42.63], [4.92, 6.04, 40.74], [1.22, 7.62, 40.38], [3.77, 9.21, 40.32], [2.62, 9.21, 39.91], [0.83, 7.58, 38.21], [2.28, 9.26, 37.72], [4.83, 7.68, 37.72], [3.72, 7.78, 37.23], [1.88, 6.0, 35.58], [3.33, 7.68, 35.09], [0.77, 6.1, 35.09], [4.76, 9.36, 34.6], [2.93, 7.58, 32.95], [4.37, 9.26, 32.46], [1.82, 7.68, 32.46], [0.7, 7.78, 31.97], [4.05, 6.12, 30.28], [0.32, 7.72, 29.84], [2.86, 9.33, 29.87], [1.71, 9.34, 29.47], [0.06, 7.71, 27.63], [1.46, 9.28, 27.41], [3.99, 7.75, 27.26], [2.83, 7.79, 26.93]], "largest_force_eV_per_A": 0.121}, "notes_on_the_results": {"known_limit": "Our DFT code often warns that a k-mesh, which is shifted off Γ, lacks the crystal's symmetry. For 107 bulk crystals with that warning, the HSE06 gaps were within 0.1 eV of VASP's. Its effect on the slabs is untested. C2/c BiVO₄'s gap here, which adds spin–orbit shifts from r²SCAN in VASP to HSE06's edges at a set of k-points, is probably wider than HSE06's own. ", "warnings": ["The joined cell has rearranged, moving an atom of O in BiVO₄ by 1.3 Å, and another search could end elsewhere."]}, "run_times": ["structure search with the learned potential PET-MAD and D3 (208 atoms): 761 s on 16 vCPUs (AMD EPYC).", "r²SCAN+rVV10 potentials and edges of a bulk crystal in our DFT code, 2 runs (4 to 12 atoms): 4 to 7 s each on 16 vCPUs (AMD EPYC).", "HSE06 band edges of a bulk crystal in our DFT code, 2 runs (4 to 12 atoms): 6 to 14 s each on 16 vCPUs (AMD EPYC).", "r²SCAN+rVV10 relaxation of a slab in our DFT code, 3 runs (96 to 208 atoms): 59 to 1,070 s each on 16 vCPUs (AMD EPYC).", "r²SCAN+rVV10 single point of a slab in our DFT code, 3 runs (96 to 208 atoms): 40 to 142 s each on 16 vCPUs (AMD EPYC)."]}